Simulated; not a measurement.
{"formula": "PtGa8O8", "space_group": "Fm-3m", "property": "orbital make-up of the electronic states", "method": {"name": "r²SCAN, with Löwdin's projections of the states", "program": "our DFT code", "known_error": "In our tests on 61 crystals, our DFT code and VASP agreed within 0.05 eV on a centre and 1 point on a share nine times in ten, but another choice of orbitals often changes a share by 10 to 60% of itself, and typically moves a centre by 0.1 eV, or by 0.3 for an early metal's d and 0.7 for a metal's p."}, "notes": ["Our DFT code projects the states on free atoms' orbitals, made orthogonal by Löwdin's method, and our own script averages over energy, so counts and shares are approximate.", "A shell's centre is the mean energy of the middle 80% of its filled states, over all its element's atoms, and its marks are the means around their 10% and 90% points. Its count includes its share of the bonds, so a formally empty shell has one too.", "What a shell has below the lowest energy that is counted, as in the 2s bands of N, O and F, is left out, so its count can be short.", "Energies are from the valence-band top, and states are counted down to −12 eV, or −17 for Ga 4s. A shell may have gaps between its marks, so its centre is a mean and needn't be a level. Weight in a distant band can pull a mark far out, and the centre too.", "The shares of the highest filled and the lowest empty state are means over any states that are degenerate with them. Those within 0.3 eV can differ, since a flatter band nearby can outweigh that state.", "The rest of the states lies in shells that aren't named, such as most elements' outer s, or in no orbital, as between the atoms. Most metals' empty p shells aren't projected on, so their neighbours' counts and shares take in part of that weight.", "These states are calculated without spin–orbit coupling, which would split Pt 5d.", "The remaining notes are on the crystal's structure and ground state.", "In our tests on compounds of Rh, Ir, Pd, Pt or Au with oxygen or a halogen, the gap in r²SCAN was typically 30 to 50% narrower than HSE06's, which may itself be too wide.", "With spin–orbit coupling a gap in r²SCAN is usually too narrow, so it needn't be nearer the real one than the gap without."], "values": {"filled_shells": {"Pt 5d": {"electrons_per_atom": 8.8, "centre_eV": -2.85, "lower_mark_eV": -4.4, "upper_mark_eV": -2.2}, "Ga 4s": {"electrons_per_atom": 0.8, "centre_eV": -5.32, "lower_mark_eV": -8.0, "upper_mark_eV": -0.3}, "Ga 4p": {"electrons_per_atom": 1.1, "centre_eV": -3.69, "lower_mark_eV": -6.8, "upper_mark_eV": -0.2}, "O 2p": {"electrons_per_atom": 4.9, "centre_eV": -4.27, "lower_mark_eV": -7.2, "upper_mark_eV": -2.0}}, "shares_within_0.3_eV_of_the_valence_band_top_percent": {"Ga 4p": 40, "O 2p": 32, "Ga 4s": 25, "the rest": 4}, "shares_within_0.3_eV_of_the_conduction_band_bottom_percent": {"Ga 4s": 42, "Ga 4p": 26, "O 2p": 3, "the rest": 28}, "shares_of_the_highest_filled_state_percent": {"O 2p": 37, "Ga 4p": 29, "Ga 4s": 29, "the rest": 4}, "shares_of_the_lowest_empty_state_percent": {"Ga 4s": 45, "Ga 4p": 24, "the rest": 31}}, "structure": {"cell": {"a": 9.405}, "sites": [["Pt", "4a", 0, 0, 0], ["Ga", "8c", 0.25, 0.25, 0.25], ["Ga", "24e", 0.2573, 0, 0], ["O", "32f", 0.364, 0.364, 0.364]], "relaxed_in": "r²SCAN", "starting_structure": "a guess, made by putting other elements into another crystal's structure, and relaxing or resizing it with learned potentials"}, "ground_state": {"method": "r²SCAN", "program": "our DFT code", "energy_above_hull_meV_per_atom": 1, "magnetic_order": "none"}, "run_times": {"this_property": ["Our DFT code, r²SCAN single point with density of states (17 atoms, 5×5×5 k-mesh, 10×10×10 k-mesh for the density of states): 10 s on 16 vCPUs (AMD EPYC)."]}}